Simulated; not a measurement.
{"guest": "O", "face": "Cu(100)", "about": "O on the face and between the atoms under it. That bears on whether it gathers at the face of a growing film of Cu, or is buried in it.", "coverage": "9 O atoms in the cell, or 15.4 on each nm²", "method": "Plane-wave PAW DFT in VASP 6.6.1, with its usual datasets at 450 eV. rev-vdW-DF2 made the structures, from the proposals of the learned potential PET-MAD. RPBE, BEEF-vdW and r²SCAN+rVV10 are single points on those, with all lengths scaled to each one's own lattice. The face is an ideal one, in a small cell with no other defect, and energies are electronic unless they say otherwise. The slab is Cu63, 10.8 Å thick with its lowest 18 atoms held, in a cell of 0.59 nm² by 24.3 Å. Its k-mesh is 3×3 for structures and 7×7 for energies, which are extrapolated from a Gaussian smearing of 0.2 eV, and have a dipole correction. The slab's runs have no spin, and each state was tested for a magnet from one start in rev-vdW-DF2. Against rev-vdW-DF2's, lengths are +2.0% in RPBE, +1.6% in BEEF-vdW, -1.0% in r²SCAN+rVV10. A depth is measured from the surface that a ball of radius 4 Å traces as it rolls over the film's nuclei. An atom is on the face where that is negative, shallow down to 2.15 Å, and deep from there to 4.3 Å.", "search": "PET-MAD relaxed 64 layers on the lone atom's sites, and DFT 2 of them.", "outcome": "No layer was found that both stays on the face as separate atoms and leaves the film's atoms on their sites, so no guest was taken under. In rev-vdW-DF2 the starts ended 2 with one of the film's atoms moved by over 1.5 Å. In the lowest, the guests' depths are -0.3, -0.3, -0.2, 0.6, 0.6, 0.7, 0.7, 1.5 and 1.5 Å, and a film atom has moved by 2.2 Å.", "run_times": ["rev-vdW-DF2 single points on a crystal at several volumes in VASP (1 atoms): 406 s on 16 vCPUs (AMD EPYC).", "RPBE single points on a crystal at several volumes in VASP (1 atoms): 24 s on 16 vCPUs (AMD EPYC).", "BEEF-vdW single points on a crystal at several volumes in VASP (1 atoms): 333 s on 16 vCPUs (AMD EPYC).", "r²SCAN+rVV10 single points on a crystal at several volumes in VASP (1 atoms): 81 s on 16 vCPUs (AMD EPYC).", "a search with the learned potential PET-MAD, 2 runs (63 to 72 atoms): 60 to 454 s each on 16 vCPUs (AMD EPYC).", "rev-vdW-DF2 relaxation of a slab in VASP, with the learned potential PET-MAD choosing the steps, 4 runs (63 to 72 atoms): 699 to 6,262 s each on 16 vCPUs (AMD EPYC, Intel Xeon).", "rev-vdW-DF2 single point on a slab in VASP, with Bader's charges by critic2 (63 atoms): 1,488 s on 16 vCPUs (AMD EPYC).", "RPBE, BEEF-vdW and r²SCAN+rVV10 single points on a slab in VASP (63 atoms): 5,183 s on 16 vCPUs (AMD EPYC).", "rev-vdW-DF2 test for spin in VASP (63 atoms): 1,705 s on 16 vCPUs (AMD EPYC).", "rev-vdW-DF2 relaxation of a molecule, and its single points in four functionals, in VASP, 2 runs (2 to 3 atoms): 132 to 209 s each on 16 vCPUs (AMD EPYC)."]}